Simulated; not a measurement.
{"formula": "Ca3P14", "space_group": "P2_1/c", "property": "band gap", "method": {"name": "HSE06, without phonons or spin–orbit coupling, but for the values that name the coupling", "program": "dft", "known_error": "In our tests on 150 semiconductors to which it gave 1 to 4 eV, HSE06 missed the measured gap by 0.3 eV on average, and was up to about 1 eV too narrow in ionic ones."}, "notes": ["HSE06's band edges were sought on its k-mesh, at points where the ground state's bands lie at or near their edges, and where its own levels pointed to a narrower gap. So a place that symmetry doesn't fix is usually taken from those bands, and is only rough.", "Coordinates of k are in the reciprocal axes of the conventional cell."], "caution": "The crystal's structure or ground state is in some doubt; see the notes after the results.", "values": {"band_gap_eV": 2.13, "gap_type": "indirect", "valence_top_at": "Γ", "conduction_bottom_at": "near k = (0.49, 0, −0.36)", "least_direct_gap_eV": 2.33, "least_direct_gap_at": "near k = (0.48, 0.02, −0.37)", "band_gap_with_spin_orbit_eV": 2.13}, "structure": {"cell": {"a": 6.24, "b": 12.8, "c": 11.751, "beta": 124.45}, "sites": [["Ca", "2a", 0, 0, 0], ["Ca", "4e", 0.3238, 0.1477, 0.4305], ["P", "4e", 0.0352, 0.6388, 0.8701], ["P", "4e", 0.1758, 0.5138, 0.1778], ["P", "4e", 0.2052, 0.2437, 0.1216], ["P", "4e", 0.2089, 0.078, 0.8466], ["P", "4e", 0.415, 0.6867, 0.7318], ["P", "4e", 0.4223, 0.6565, 0.5506], ["P", "4e", 0.4706, 0.5246, 0.808]], "relaxed_in": "r²SCAN", "starting_structure": "a guess, made by putting other elements into another crystal's structure, and relaxing or resizing it with learned potentials"}, "ground_state": {"method": "r²SCAN", "program": "dft", "energy_above_hull_meV_per_atom": 40, "band_gap_eV": 1.66, "magnetic_order": "none"}, "notes_on_the_results": {"notes": ["Spin–orbit coupling doesn't change the gap in r²SCAN on this structure, and so is taken not to change HSE06's.", "The remaining notes are on the crystal's structure and ground state.", "The crystal's relaxation moved far from the starting structure."]}, "run_times": {"this_property": ["HSE06 single point with band energies (34 atoms, 12 k-points, bands at 7 k-points): 40 s on 32 vCPUs (AMD EPYC).", "r²SCAN+SOC single point with band energies (34 atoms, 12 k-points, with a search for the band edges over many further k-points): 26 s on 16 vCPUs (AMD EPYC).", "Together these used 28 vCPU-minutes.", "Of these, the runs added for a study of the band edges with spin–orbit coupling (methods run: r²SCAN+SOC) used 6.9 vCPU-minutes.", "A calculation may also rest on runs that weren't added for it."]}}